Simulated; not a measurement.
{"formula": "YMnGa4", "space_group": "Pmma", "property": "magnetic ground state among collinear orders", "method": {"name": "r²SCAN", "program": "dft", "known_error": "On metals of V to Ni other than oxides and halides in our tests, it told rightly whether a magnet has a net moment or is an antiferromagnet in 82 of 96, made strong magnets' net moments 14% too large on average, and gave moments to 13 of 22 that have no magnetic order. Its competing phases and elements may have used any of our builds. Put on one zero, their energies agreed within 0.13 meV per atom in nine of ten, but about one magnetic run in fifty ended in another state."}, "notes": ["The moments are spins alone, and a site's is that within a sphere whose radius is about 0.4 of its atom's shortest bond.", "Plain r²SCAN's moments in the antiferromagnetic metals that we tested were about right where the measured ones are large, but 1 to 2 μB too high where those are about 2 μB or less. Plain r²SCAN also gives moments, small or large, to many metals that have no magnetic order."], "caution": "Some of these results are doubtful; see the notes after them.", "values": {"magnetic_order": "antiferromagnetic", "kind_of_order_is_decided_in_this_method": true, "net_moment_μB_per_formula_unit": 0.0, "site_moments_μB": {"Mn": [2.66, -2.66]}, "list_of_orders": [{"order": "the ground state's order (spins opposed in none of the Mn–Mn pairs at 3.99 Å, all at 4.69 Å and all at 5.62 Å)", "energy_meV_per_magnetic_atom": -71}, {"order": "spins opposed in none of the Mn–Mn pairs at 3.99 Å, all at 4.69 Å and none at 5.62 Å", "energy_meV_per_magnetic_atom": -55}, {"order": "spins opposed in all of the Mn–Mn pairs at 3.99 Å, none at 4.69 Å and none at 5.62 Å", "energy_meV_per_magnetic_atom": -39}, {"order": "spins opposed in none of the Mn–Mn pairs at 3.99 Å, half at 4.69 Å and half at 5.62 Å", "energy_meV_per_magnetic_atom": -16.0}, {"order": "parallel spins", "energy_meV_per_magnetic_atom": 0}]}, "structure": {"cell": {"a": 7.676, "b": 4.01, "c": 6.876}, "sites": [["Y", "2e", 0.25, 0, 0.3645], ["Mn", "2e", 0.25, 0, 0.7984], ["Ga", "2a", 0, 0, 0], ["Ga", "2f", 0.25, 0.5, 0.0449], ["Ga", "4j", 0.0669, 0.5, 0.6751]], "relaxed_in": "r²SCAN", "starting_structure": "a guess, made by putting other elements into a known structure and scaling its cell"}, "ground_state": {"method": "r²SCAN", "program": "dft", "energy_above_hull_meV_per_atom": 100}, "notes_on_the_results": {"notes": ["By their coarse meshes of k-points, the list's energies can be several meV off.", "Another structure of this formula, one built by analogy with a form of YNiGa₄, in space group Cmcm, lies 24 meV per atom below the crystal.", "Spins are parallel out to 4.01 Å, and opposed in all of the Mn–Mn pairs at 4.73 Å and in all at 5.62 Å. The spins form alternating (100) layers, 3.8 Å apart.", "This is the lowest state found from 18 collinear starts. The list's distances and energies, per Mn, are from rougher runs with fewer k-points, on the structure relaxed from parallel spins. With the two compared states relaxed and with the full k-points, this state lies 88 meV per Mn below parallel spins. The list leaves out further states, from −9.4 up."]}}